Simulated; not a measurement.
{"material": "Fm-3m Tl₂PtCl₆(100) on P2₁/c ZrO₂(11-1)", "family": "junctions of semiconductors and insulators", "design": {"substrate": "ZrO2", "film": "Tl2PtCl6", "fit": 1}, "method": "One abrupt interface between two stoichiometric slabs in vacuum, at 0 K, with the film strained to the substrate. Indices are on the axes of each space group's standard setting. Each crystal was relaxed beforehand in r²SCAN+rVV10 in VASP. The learned potential PET-MAD ranked its faces and endings, and with D3 chose the arrangement, and but for magnetic metals and some other magnets set the film's thinning and inner displacements and each slab's far face, which DFT holds as they are. r²SCAN+rVV10 in our DFT code (PAW, 480 eV, dipole correction) relaxed up to 6 Å on each side of the interface, and the same atoms of each slab alone, for up to three pairs of endings. The values are those of the pair with the highest work of separation less the cost of its two cuts, which is the potential's less what the bare slabs gain in DFT. Band edges are those of the unstrained bulk crystals in HSE06, plus any spin–orbit shift from r²SCAN in VASP, lined up by the atoms' potentials in each slab's middle, and followed to the interface along any field there.", "check_against_measurements": {"summary": "The valence offsets were compared with published measurements on 103 pairs, whatever face was measured, and the conduction offsets on 40, many of them derived from measured gaps. They were 0.91 and 0.93 eV off (root mean square). Half of the valence offsets were within 0.38 eV, but 19 missed by over 1 eV, and the worst by 3.9 eV. Sorted afterwards, those with a face that is said to be made neutral by a partly filled plane, or with a warning of a field, did no better than predicting no change, and those with a gap of over 6 eV were about 1.2 eV off. The work and the dipole are unchecked. About a fifth of the library was added after this comparison: most of its magnets, ordered alloys and semimetals, every crystal of over 24 atoms, and those with Pr, Nd or a noble gas.", "properties": {"valence offset": {"bar": "missed, with a mean error in a change of 0.92 eV, against a bar of 0.35 and 1.76 for predicting no change", "least_change_taken_as_resolved": "0.95 eV"}, "conduction offset": {"bar": "missed, with a mean error in a change of 0.70 eV, against a bar of 0.35 and 1.42 for predicting no change", "least_change_taken_as_resolved": "0.95 eV"}}}, "known_limit": "Our DFT code often warns that a k-mesh, which is shifted off Γ, lacks the crystal's symmetry. For 107 bulk crystals with that warning, the HSE06 gaps were within 0.1 eV of VASP's. Its effect on the slabs is untested.", "warnings": ["Nothing tests how far the two crystals would react in time, or whether this interface could be grown. Other faces, endings or oxygen contents can give very different values."], "caution": "Some of these results are doubtful; see the notes after them.", "substrate": {"formula": "ZrO2", "space_group": "P2_1/c", "lattice_lengths_A": [5.141, 5.22, 5.318], "face": "(11-1)", "cells_in_the_ending": 1, "outer_planes_before_relaxing": "O, O₂ at 0.5 Å, Zr₂O at 1.0 Å, Zr₂O at 1.4 Å", "on_the_relaxed_bare_face": "each element's outermost atom lies at a depth of 0.0 Å for O and 0.9 Å for Zr", "hse06_gap_eV": 5.2, "r2scan_rvv10_gap_without_spin_orbit_coupling_eV": 4.13, "spin_orbit_coupling_included": true, "bare_ionisation_energy_eV": 7.84, "bare_electron_affinity_eV": 2.64}, "film": {"formula": "Tl2PtCl6", "space_group": "Fm-3m", "lattice_lengths_A": [9.698, 9.698, 9.698], "face": "(100)", "cells_in_the_ending": 1, "outer_planes_before_relaxing": "TlCl, PtCl₄ at 2.4 Å (the cut goes through a plane of Tl₂Cl₂, and leaves it partly filled, with TlCl)", "on_the_relaxed_bare_face": "each element's outermost atom lies at a depth of 0.0 Å for Cl, 0.3 Å for Tl and 2.3 Å for Pt", "note": "The lattice lengths are the unstrained crystal's, and the bare levels the strained film's.", "hse06_gap_eV": 2.56, "r2scan_rvv10_gap_without_spin_orbit_coupling_eV": 1.67, "spin_orbit_coupling_included": true, "bare_ionisation_energy_eV": 6.85, "bare_electron_affinity_eV": 4.29}, "fit": "2 cells of Tl₂PtCl₆(100) on 2 of ZrO₂(11-1), with [011] along [101], in 89.0 Å² and 216 atoms; the film is strained by −0.9% and −4.5% in the plane and +2.9% along its normal", "values": {"valence_offset_eV": 1.06, "conduction_offset_eV": -1.58, "work_of_separation_J_per_m2": 0.29, "shortest_distance_across_A": 2.64, "interface_dipole_eV": 0.07, "alignment": "straddling (type I), with the lower conduction edge in Tl₂PtCl₆ and the higher valence edge in Tl₂PtCl₆"}, "standard_errors": {}, "definitions": {"valence_offset_eV": "The film's valence edge less the substrate's.", "conduction_offset_eV": "The film's conduction edge less the substrate's.", "work_of_separation_J_per_m2": "The energy to part the interface into two relaxed slabs, with the film still strained.", "shortest_distance_across_A": "The shortest distance between an atom of the substrate and one of the film.", "interface_dipole_eV": "How far joining raises the film's levels against the substrate's, from where a common vacuum level puts them."}, "search": ["the learned potential PET-MAD, with D3's dispersion, relaxed 32 placings, and has a work of separation of 0.28 J/m² for this one", "ZrO₂ ends, before relaxing and in one cell of its face, in O, O₂ at 0.5 Å, Zr₂O at 1.0 Å, Zr₂O at 1.4 Å", "Tl₂PtCl₆ ends, before relaxing and in one cell of its face, in TlCl, PtCl₄ at 2.4 Å (the cut goes through a plane of Tl₂Cl₂, and leaves it partly filled, with TlCl)"], "other_endings": [], "bonding": "shortest distance across 2.64 Å (Tl–O, the film's atom first); contacts within 1.17 times their covalent radii and 0.7 Å of both atoms' shortest: Tl–Zr 1.1 per nm² at 3.27 Å", "structure": {"cell_A": [[6.774, 0.0, 0.0], [-0.273, 13.133, 0.0], [0.0, 0.0, 53.76]], "symbols": "O O O Zr O Zr Zr O Zr O O O O O O Zr O Zr Zr O Zr O O O O O O Zr O Zr Zr O Zr O O O O O O Zr O Zr Zr O Zr O O O O O O Zr O Zr Zr O Zr O O O O O O Zr O Zr Zr O Zr O O O O O O Zr O Zr Zr O Zr O O O O O O Zr O Zr Zr O Zr O O O O O O Zr O Zr Zr O Zr O O O O O O Zr O Zr Zr O Zr O O O O O O Zr O Zr Zr O Zr O O O O O O Zr O Zr Zr O Zr O O O Tl Cl Pt Cl Cl Cl Cl Cl Tl Tl Cl Pt Cl Cl Cl Cl Cl Tl Tl Cl Pt Cl Cl Cl Cl Cl Tl Tl Cl Pt Cl Cl Cl Cl Cl Tl Tl Cl Pt Cl Cl Cl Cl Cl Tl Tl Cl Pt Cl Cl Cl Cl Cl Tl Tl Cl Pt Cl Cl Cl Cl Cl Tl Tl Cl Pt Cl Cl Cl Cl Cl Tl", "substrate_atoms": 144, "positions_from_the_learned_potential_A": [[4.4, 2.14, 6.92], [1.41, 1.27, 7.36], [6.15, 4.51, 7.45], [6.16, 2.23, 7.81], [6.01, 0.11, 7.84], [4.51, 5.89, 8.08], [1.16, 5.18, 8.36], [3.12, 4.3, 8.06], [3.01, 2.24, 8.35], [3.23, 0.07, 8.88], [1.01, 3.2, 9.06], [4.98, 2.36, 9.41], [4.26, 6.18, 10.05], [1.47, 5.46, 10.44], [2.77, 2.03, 10.64], [6.24, 6.39, 10.98], [6.05, 4.34, 11.13], [1.25, 3.4, 11.22], [4.73, 2.78, 11.41], [6.7, 1.85, 11.54], [2.96, 6.4, 11.68], [3.22, 4.19, 12.0], [4.5, 0.75, 12.18], [4.93, 6.53, 12.56], [1.03, 3.82, 13.24], [4.98, 3.03, 13.62], [2.74, 6.17, 13.81], [2.99, 3.96, 14.14], [2.79, 1.92, 14.3], [4.75, 1.02, 14.41], [1.48, 0.35, 14.56], [-0.09, 6.01, 14.67], [6.49, 3.98, 14.83], [-0.03, 1.76, 15.16], [4.5, 4.9, 15.35], [1.68, 4.11, 15.73], [4.55, 1.4, 16.41], [1.73, 0.62, 16.79], [6.26, 3.75, 16.98], [6.51, 1.54, 17.31], [2.79, 6.07, 17.47], [4.75, 5.17, 17.57], [1.48, 4.5, 17.73], [3.44, 3.6, 17.84], [3.24, 1.56, 17.99], [-0.03, 5.91, 18.33], [1.25, 2.48, 18.52], [5.2, 1.7, 18.89], [4.55, 5.55, 19.58], [1.71, 4.78, 19.95], [3.01, 1.33, 20.14], [6.5, 5.69, 20.47], [6.3, 3.67, 20.63], [1.5, 2.75, 20.72], [4.98, 2.12, 20.92], [0.16, 1.17, 20.99], [3.23, 5.7, 21.16], [3.46, 3.5, 21.48], [4.76, 0.06, 21.71], [5.19, 5.94, 22.09], [1.28, 3.11, 22.71], [5.2, 2.31, 23.06], [3.0, 5.45, 23.27], [3.21, 3.27, 23.78], [3.12, 1.2, 24.13], [5.06, 0.32, 23.78], [4.97, 6.18, 24.09], [0.2, 5.36, 24.12], [0.05, 3.28, 24.3], [0.12, 1.04, 24.55], [4.82, 4.23, 24.76], [1.82, 3.41, 25.2], [0.88, 8.71, 6.92], [4.66, 7.84, 7.36], [2.62, 11.07, 7.45], [2.64, 8.8, 7.81], [2.48, 6.68, 7.84], [0.99, 12.46, 8.08], [4.41, 11.75, 8.36], [6.37, 10.86, 8.06], [6.26, 8.8, 8.35], [6.48, 6.64, 8.88], [4.26, 9.76, 9.06], [1.45, 8.93, 9.41], [0.74, 12.74, 10.05], [4.72, 12.02, 10.44], [6.02, 8.6, 10.64], [2.72, 12.96, 10.98], [2.53, 10.91, 11.13], [4.5, 9.97, 11.22], [1.21, 9.34, 11.41], [3.17, 8.42, 11.54], [6.21, 12.96, 11.68], [6.47, 10.76, 12.0], [0.97, 7.32, 12.18], [1.4, 13.1, 12.56], [4.28, 10.39, 13.24], [1.46, 9.6, 13.62], [5.99, 12.74, 13.81], [6.24, 10.52, 14.14], [6.04, 8.49, 14.3], [1.23, 7.58, 14.41], [4.73, 6.92, 14.56], [3.16, 12.58, 14.67], [2.96, 10.54, 14.83], [3.22, 8.33, 15.16], [0.97, 11.47, 15.35], [4.93, 10.68, 15.73], [1.03, 7.97, 16.41], [4.98, 7.18, 16.79], [2.74, 10.32, 16.98], [2.99, 8.1, 17.31], [6.04, 12.64, 17.47], [1.23, 11.73, 17.57], [4.73, 11.07, 17.73], [-0.09, 10.16, 17.84], [6.49, 8.13, 17.99], [3.22, 12.48, 18.33], [4.5, 9.05, 18.52], [1.68, 8.26, 18.89], [1.03, 12.12, 19.58], [4.97, 11.35, 19.95], [6.26, 7.9, 20.13], [2.98, 12.26, 20.46], [2.77, 10.24, 20.61], [4.74, 9.31, 20.72], [1.46, 8.67, 20.91], [3.42, 7.75, 20.98], [6.49, 12.27, 21.16], [-0.07, 10.05, 21.48], [1.24, 6.63, 21.7], [1.68, 12.48, 22.1], [4.5, 9.7, 22.71], [1.69, 8.87, 23.06], [6.24, 11.98, 23.27], [6.47, 9.83, 23.73], [6.36, 7.78, 24.06], [1.53, 6.89, 23.79], [1.44, 12.74, 24.08], [3.46, 11.94, 24.27], [3.31, 9.82, 24.31], [3.32, 7.59, 24.69], [1.29, 10.76, 24.76], [5.08, 9.93, 25.2], [3.23, 6.29, 46.6], [3.3, 3.01, 46.84], [3.3, 3.0, 44.5], [1.69, 1.33, 44.48], [4.92, 4.67, 44.49], [1.6, 4.59, 44.49], [4.99, 1.41, 44.49], [3.31, 3.0, 42.17], [6.69, 3.0, 42.01], [3.24, 6.28, 41.92], [6.62, 6.29, 41.79], [6.63, 6.29, 39.45], [5.0, 4.64, 39.45], [1.62, 1.37, 39.45], [5.1, 1.34, 39.45], [1.51, 4.66, 39.45], [6.63, 6.29, 37.12], [3.24, 6.29, 36.98], [6.69, 3.0, 36.93], [3.31, 3.01, 36.79], [3.31, 3.0, 34.46], [1.68, 1.35, 34.46], [4.94, 4.66, 34.46], [1.64, 4.62, 34.46], [4.97, 1.38, 34.46], [3.31, 3.01, 32.12], [6.68, 2.99, 32.02], [3.2, 6.29, 31.88], [6.54, 6.25, 31.68], [6.56, 6.3, 29.35], [4.91, 4.64, 29.32], [1.62, 1.43, 29.44], [5.07, 1.28, 29.45], [1.46, 4.68, 29.35], [6.6, 6.33, 26.98], [6.66, 2.97, 27.5], [3.09, 12.85, 46.6], [3.16, 9.57, 46.84], [3.17, 9.57, 44.5], [1.55, 7.9, 44.48], [4.79, 11.24, 44.49], [1.47, 11.15, 44.49], [4.86, 7.97, 44.49], [3.17, 9.56, 42.17], [6.56, 9.57, 42.01], [3.11, 12.85, 41.92], [6.49, 12.85, 41.79], [6.49, 12.85, 39.45], [4.86, 11.2, 39.45], [1.48, 7.94, 39.45], [4.96, 7.91, 39.45], [1.38, 11.23, 39.45], [6.49, 12.85, 37.12], [3.1, 12.85, 36.98], [6.56, 9.57, 36.93], [3.17, 9.57, 36.79], [3.17, 9.57, 34.46], [1.54, 7.92, 34.46], [4.8, 11.22, 34.46], [1.5, 11.19, 34.46], [4.83, 7.94, 34.46], [3.18, 9.56, 32.13], [6.57, 9.56, 31.98], [3.14, 12.84, 31.94], [-0.25, 12.86, 31.78], [-0.24, 12.85, 29.45], [4.94, 11.16, 29.47], [1.46, 7.91, 29.48], [4.88, 7.89, 29.38], [1.5, 11.31, 29.49], [-0.24, 12.86, 27.1], [-0.13, 9.62, 27.37]], "relaxed_positions_A": [[4.4, 2.14, 6.92], [1.41, 1.27, 7.36], [6.15, 4.51, 7.45], [6.16, 2.23, 7.81], [6.01, 0.11, 7.84], [4.51, 5.89, 8.08], [1.16, 5.18, 8.36], [3.12, 4.3, 8.06], [3.01, 2.24, 8.35], [3.23, 0.07, 8.88], [1.01, 3.2, 9.06], [4.98, 2.36, 9.41], [4.26, 6.18, 10.05], [1.47, 5.46, 10.44], [2.77, 2.03, 10.64], [6.24, 6.39, 10.98], [6.05, 4.34, 11.13], [1.25, 3.4, 11.22], [4.73, 2.78, 11.41], [6.7, 1.85, 11.54], [2.96, 6.4, 11.68], [3.22, 4.19, 12.0], [4.5, 0.75, 12.18], [4.93, 6.53, 12.56], [1.03, 3.82, 13.24], [4.98, 3.03, 13.62], [2.74, 6.17, 13.81], [2.99, 3.96, 14.14], [2.79, 1.92, 14.3], [4.75, 1.02, 14.41], [1.48, 0.35, 14.56], [-0.09, 6.01, 14.67], [6.49, 3.98, 14.83], [-0.03, 1.76, 15.16], [4.5, 4.9, 15.35], [1.68, 4.11, 15.73], [4.55, 1.4, 16.41], [1.73, 0.62, 16.79], [6.26, 3.75, 16.98], [6.51, 1.54, 17.31], [2.79, 6.07, 17.47], [4.75, 5.17, 17.57], [1.48, 4.5, 17.73], [3.44, 3.6, 17.84], [3.24, 1.56, 17.99], [-0.03, 5.91, 18.33], [1.25, 2.48, 18.52], [5.2, 1.7, 18.89], [4.55, 5.55, 19.58], [1.71, 4.78, 19.95], [3.01, 1.32, 20.14], [6.5, 5.69, 20.47], [6.29, 3.67, 20.62], [1.5, 2.74, 20.72], [4.98, 2.12, 20.91], [0.17, 1.17, 21.0], [3.24, 5.69, 21.16], [3.46, 3.5, 21.47], [4.76, 0.05, 21.71], [5.2, 5.92, 22.09], [1.27, 3.13, 22.7], [5.19, 2.31, 23.06], [3.0, 5.45, 23.28], [3.19, 3.27, 23.78], [3.1, 1.2, 24.09], [5.04, 0.32, 23.78], [4.97, 6.18, 24.09], [0.2, 5.37, 24.16], [0.03, 3.27, 24.27], [0.09, 1.04, 24.58], [4.81, 4.22, 24.76], [1.81, 3.38, 25.2], [0.88, 8.71, 6.92], [4.66, 7.84, 7.36], [2.62, 11.07, 7.45], [2.64, 8.8, 7.81], [2.48, 6.68, 7.84], [0.99, 12.46, 8.08], [4.41, 11.75, 8.36], [6.37, 10.86, 8.06], [6.26, 8.8, 8.35], [6.48, 6.64, 8.88], [4.26, 9.76, 9.06], [1.45, 8.93, 9.41], [0.74, 12.74, 10.05], [4.72, 12.02, 10.44], [6.02, 8.6, 10.64], [2.72, 12.96, 10.98], [2.53, 10.91, 11.13], [4.5, 9.97, 11.22], [1.21, 9.34, 11.41], [3.17, 8.42, 11.54], [6.21, 12.96, 11.68], [6.47, 10.76, 12.0], [0.97, 7.32, 12.18], [1.4, 13.1, 12.56], [4.28, 10.39, 13.24], [1.46, 9.6, 13.62], [5.99, 12.74, 13.81], [6.24, 10.52, 14.14], [6.04, 8.49, 14.3], [1.23, 7.58, 14.41], [4.73, 6.92, 14.56], [3.16, 12.58, 14.67], [2.96, 10.54, 14.83], [3.22, 8.33, 15.16], [0.97, 11.47, 15.35], [4.93, 10.68, 15.73], [1.03, 7.97, 16.41], [4.98, 7.18, 16.79], [2.74, 10.32, 16.98], [2.99, 8.1, 17.31], [6.04, 12.64, 17.47], [1.23, 11.73, 17.57], [4.73, 11.07, 17.73], [-0.09, 10.16, 17.84], [6.49, 8.13, 17.99], [3.22, 12.48, 18.33], [4.5, 9.05, 18.52], [1.68, 8.26, 18.89], [1.03, 12.12, 19.58], [4.97, 11.35, 19.95], [6.26, 7.89, 20.14], [2.98, 12.25, 20.46], [2.77, 10.23, 20.61], [4.74, 9.31, 20.72], [1.46, 8.67, 20.91], [3.42, 7.74, 20.99], [6.49, 12.27, 21.16], [-0.07, 10.05, 21.48], [1.24, 6.63, 21.7], [1.69, 12.47, 22.1], [4.49, 9.7, 22.72], [1.68, 8.88, 23.06], [6.24, 11.99, 23.27], [6.47, 9.83, 23.72], [6.36, 7.78, 24.07], [1.53, 6.9, 23.79], [1.44, 12.74, 24.08], [3.45, 11.94, 24.29], [3.3, 9.82, 24.32], [3.32, 7.6, 24.68], [1.28, 10.76, 24.78], [5.09, 9.93, 25.2], [3.23, 6.28, 46.58], [3.3, 3.0, 46.83], [3.31, 3.0, 44.49], [1.69, 1.33, 44.46], [4.93, 4.67, 44.47], [1.61, 4.58, 44.47], [5.0, 1.4, 44.47], [3.31, 2.99, 42.15], [6.7, 3.0, 41.99], [3.25, 6.28, 41.9], [6.63, 6.28, 41.77], [6.63, 6.28, 39.43], [5.0, 4.63, 39.43], [1.63, 1.37, 39.43], [5.1, 1.34, 39.43], [1.52, 4.66, 39.43], [6.63, 6.28, 37.1], [3.24, 6.28, 36.96], [6.7, 3.0, 36.91], [3.31, 3.0, 36.78], [3.31, 3.0, 34.45], [1.68, 1.35, 34.44], [4.94, 4.65, 34.44], [1.65, 4.62, 34.44], [4.97, 1.37, 34.45], [3.31, 3.0, 32.12], [6.68, 3.0, 32.02], [3.2, 6.3, 31.87], [6.54, 6.26, 31.72], [6.58, 6.29, 29.4], [4.94, 4.64, 29.37], [1.62, 1.4, 29.48], [5.08, 1.27, 29.5], [1.49, 4.69, 29.43], [6.64, 6.31, 27.05], [6.72, 2.97, 27.53], [3.09, 12.85, 46.58], [3.17, 9.57, 46.83], [3.17, 9.56, 44.49], [1.55, 7.89, 44.46], [4.79, 11.23, 44.47], [1.47, 11.15, 44.47], [4.86, 7.97, 44.47], [3.18, 9.56, 42.15], [6.56, 9.56, 41.99], [3.11, 12.84, 41.9], [6.49, 12.85, 41.77], [6.49, 12.85, 39.43], [4.86, 11.2, 39.43], [1.49, 7.93, 39.43], [4.96, 7.9, 39.43], [1.38, 11.22, 39.43], [6.49, 12.85, 37.1], [3.11, 12.85, 36.96], [6.56, 9.56, 36.91], [3.18, 9.57, 36.78], [3.18, 9.57, 34.45], [1.55, 7.92, 34.44], [4.81, 11.22, 34.44], [1.51, 11.19, 34.44], [4.84, 7.94, 34.45], [3.18, 9.56, 32.12], [6.57, 9.55, 31.97], [3.13, 12.84, 31.94], [-0.24, 12.85, 31.82], [-0.24, 12.84, 29.49], [4.94, 11.16, 29.51], [1.46, 7.91, 29.51], [4.89, 7.88, 29.41], [1.5, 11.3, 29.52], [-0.25, 12.85, 27.16], [-0.18, 9.63, 27.34]], "largest_force_eV_per_A": 0.053}, "notes_on_the_results": {"warnings": ["Tl₂PtCl₆'s bare levels, and so the dipole, are those of its partly filled plane, and may be far from a real surface's. So may the line-up, where the crystals hardly bond."]}, "run_times": ["structure search with the learned potential PET-MAD and D3 (216 atoms): 744 s on 16 vCPUs (AMD EPYC).", "r²SCAN+rVV10 potentials and edges of a bulk crystal in our DFT code, 2 runs (9 to 12 atoms): 6 to 7 s each on 16 vCPUs (AMD EPYC).", "HSE06 band edges of a bulk crystal in our DFT code, 2 runs (9 to 12 atoms): 7 to 12 s each on 16 vCPUs (AMD EPYC).", "r²SCAN+rVV10 relaxation of a slab in our DFT code, 3 runs (72 to 216 atoms): 89 to 1,064 s each on 16 vCPUs (AMD EPYC, Intel Xeon).", "r²SCAN+rVV10 single point of a slab in our DFT code, 3 runs (72 to 216 atoms): 67 to 284 s each on 16 vCPUs (AMD EPYC, Intel Xeon)."]}